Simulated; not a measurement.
{"property": "binding of a point defect to a dislocation", "host": "Zr", "host_structure": "hcp", "dislocation": "prismatic ⟨a⟩ edge dislocation", "burgers_vector": "1/3⟨11-20⟩, 3.18 Å long", "line": "[0001]", "glide_plane": "{1-100}", "defect": "Al in place of Zr", "series": ["Substitutes for Zr, and its vacancy, at the prismatic ⟨a⟩ edge dislocation in Zr, by defect", "Al in place of Zr at the dislocations of Zr, by dislocation", "Substitutional Al at the prismatic ⟨a⟩ edge dislocation in hcp elements, by host"], "definition": "The defect's energy in the perfect crystal less that at its best place found at the core, each over the same cell without it, so that a positive value means attraction. The defect is defined by the atoms added and removed, and may take any shape.", "cell": "A periodic cell of 648 atoms, 10.2 Å long along the line, has two straight dislocations of opposite sign. Each lies 25 Å from the nearest other, and the cell was strained to cancel its mean normal stresses across the line, which leaves shear stresses of up to 0.1 GPa. Like dislocations repeat every 43 Å on a glide plane, which makes a split or spread core narrower than a lone one. One dislocation takes the defect.", "method": "Plane-wave PAW DFT in our DFT code, at 0 K, with no vibrations or spin–orbit coupling. Every run has a cutoff of 330 eV (the middle of its fade, and below the program's default for many elements) and Gaussian smearing of 0.25 eV. PBEsol relaxed the structures, at its own lattice. The values in r²SCAN and RPBE are single points on those, scaled to each one's own volume. Each supercell's energy follows our DFT code's search for lower electronic states, magnetic ones included. The reference is a perfect supercell of 256 atoms with the same length along the line. Forces are under 0.02 eV/Å, with the atoms over 13 Å across the line from the defect held, on a 1×1×2 k-mesh that is shifted by a quarter step. Half-shifted meshes of 2×2×6 and 3×3×6 in the two cells, run from the same moments with no new search, change PBEsol's binding by +0.02 eV, which is added to each method's value. They also decide between places within 0.08 eV.", "search": "At the core the learned potential PET-MAD made 47 relaxations, from unlike sites and from random leaps. DFT relaxed 4 structures: the lowest of those and some sites picked for their strain or bonding. The perfect crystal was searched likewise, with 1 in DFT.", "known_errors": "This kind of calculation narrowly missed its check against measurements. r²SCAN gave 9 of 13 bindings within a factor of 1.5 (median error 18%), while H in Al, N in Fe, O in Ta and Ag in Al were 36 to 70% too weak. Differences between like cases had 13 of 16 signs right, but a median error of 53%, where 50% was allowed. That covers only the hosts Al, Fe, Ni, Cu, Ag, Ta and W. In a test with embedded-atom potentials, this cell bound a vacancy 27% more strongly in Mg and 57% more strongly in Zr than a cell over twice as wide. In 5 DFT repeats, a line at least half as long again changed the binding by 0.015 eV (3%) on average. In 11 random cases, a search twice as wide and from another seed changed none by over 0.03 eV (3%). On nine bindings in Al, Cu, Mo and W, eight of them in smaller cells, r²SCAN in VASP differed by 0.012 eV (2%) on average, and by at most 0.035 eV (9%). On 27 in Al, Nb and Ta it differed by 0.029 eV (4%) on average, and most for Fe, whose moments differed too: by 0.12 eV (14%) in Ta, and by 0.23 eV in Nb, where our DFT code found no binding. In 58 tests of r²SCAN, PBEsol and RPBE on small cells, these settings gave forces within 0.5% of those at 600 eV with the default cores.", "binding_energy_eV": {"PBEsol": 0.24, "r²SCAN": 0.39, "RPBE": 0.4}, "agreement": "All find attraction. They span 0.16 eV, or 47% of their mean size.", "by_place": {"about": "PBEsol's binding at each unlike place that it relaxed, on the relaxations' mesh, plus the finer meshes' change of the best place's binding. So the other rows can be 0.1 eV off.", "columns": ["x from the core's middle (Å)", "y", "the clean site's volume (% over the crystal's)", "nearest atoms", "binding (eV)"], "rows": [[1.0, -1.4, -4.2, "11 Zr at 2.83–3.21 Å", 0.24], [-2.0, -1.4, -4.0, "11 Zr at 2.83–3.20 Å", 0.23], [19.2, 3.0, 0.0, "12 Zr at 3.07–3.17 Å", 0.03, "between the dislocations"], [1.1, 1.5, 9.0, "13 Zr at 3.01–3.42 Å", -0.64]]}, "structures_in_PBEsol": {"about": "Of the main states. Atoms are given in Å from the guest, with z along the line, and at the core y normal to {1-100}. The crystal's nearest neighbours are 3.17 Å apart. A Löwdin charge depends on its basis, and suits only a comparison of the two places.", "clean_core": {"atoms_unlike_the_crystal's_by_common_neighbour_analysis_in_5.12_ang_of_line": {"other": 16}}, "at_the_core": {"ang_from_the_core's_middle": 1.7, "side": "the extra half-plane's (compressed)", "clean_site's_Voronoi_volume_percent_over_the_crystal's": -4.2, "nearest_atoms": "11 Zr at 2.83–3.21 Å", "ang_off_its_site": 0.07, "host_atoms_that_moved_over_0.3_bonds": 0, "Lowdin_charge_e": -0.59, "moment_added_to_the_cell_muB": 0.0, "atoms": ["Al 0.00 0.00 0.00", "Zr 2.83 -0.01 0.00", "Zr -2.83 -0.05 0.00", "Zr 0.08 2.90 0.00", "Zr 0.01 -1.56 -2.48", "Zr 0.01 -1.56 2.48", "Zr 1.53 -2.76 0.00", "Zr -1.49 -2.78 0.00", "Zr -1.48 1.21 2.57", "Zr -1.48 1.21 -2.57", "Zr 1.46 1.22 -2.58", "Zr 1.46 1.22 2.58", "Zr -3.01 -1.67 -2.56", "Zr -3.01 -1.68 2.56", "Zr 3.02 -1.68 -2.57", "Zr 3.02 -1.68 2.57", "Zr -3.25 2.96 0.00", "Zr 3.44 2.99 0.00"]}, "in_the_perfect_crystal": {"nearest_atoms": "12 Zr at 3.08–3.11 Å", "ang_off_its_site": 0.0, "host_atoms_that_moved_over_0.3_bonds": 0, "Lowdin_charge_e": -0.56, "moment_added_to_the_cell_muB": 0.0, "atoms": ["Al 0.00 0.00 0.00", "Zr 1.54 -0.89 2.52", "Zr 0.00 1.78 -2.52", "Zr -1.54 -0.89 2.52", "Zr -1.54 -0.89 -2.52", "Zr 1.54 -0.89 -2.52", "Zr 0.00 1.78 2.52", "Zr -3.11 0.03 0.00", "Zr 1.53 -2.71 0.00", "Zr -1.53 -2.71 0.00", "Zr 1.58 2.68 0.00", "Zr -1.58 2.68 0.00", "Zr 3.11 0.03 0.00", "Zr 3.21 1.85 2.58", "Zr 3.21 1.85 -2.58", "Zr -3.21 1.85 -2.58", "Zr 0.00 -3.71 -2.58", "Zr 0.00 -3.71 2.58", "Zr -3.21 1.85 2.58"]}}, "run_times": ["PBEsol relaxation of the host alone in the dipole's cell, with a search for lower electronic states, in our DFT code (648 atoms): 279 s on one H100.", "a search of a defect's sites and shapes, with the learned potential PET-MAD, 2 runs (256 to 648 atoms): 68 to 116 s each on 16 vCPUs (AMD EPYC, Intel Xeon).", "PBEsol relaxation of the defect in the dipole's cell, with a search for lower electronic states, in our DFT code, 4 runs (648 atoms): 217 to 224 s each on one H100.", "PBEsol single point of the host alone in the dipole's cell, on a finer mesh, in our DFT code (648 atoms): 116 s on one H100.", "PBEsol single point of the defect in the dipole's cell, on a finer mesh, in our DFT code, 2 runs (648 atoms): 117 s each on one H100.", "r²SCAN single point of the defect in the dipole's cell, with a search for lower electronic states, in our DFT code (648 atoms): 499 s on one H100.", "r²SCAN single point of the host alone in the dipole's cell, with a search for lower electronic states, in our DFT code (648 atoms): 447 s on one H100.", "RPBE single point of the defect in the dipole's cell, with a search for lower electronic states, in our DFT code (648 atoms): 212 s on one H100.", "RPBE single point of the host alone in the dipole's cell, with a search for lower electronic states, in our DFT code (648 atoms): 210 s on one H100.", "PBEsol relaxation of the host alone in the perfect supercell, with a search for lower electronic states, in our DFT code (256 atoms): 39 s on one H100.", "PBEsol relaxation of the defect in the perfect supercell, with a search for lower electronic states, in our DFT code (256 atoms): 43 s on one H100.", "PBEsol single point of the host alone in the perfect supercell, on a finer mesh, in our DFT code (256 atoms): 26 s on one H100.", "PBEsol single point of the defect in the perfect supercell, on a finer mesh, in our DFT code (256 atoms): 28 s on one H100.", "r²SCAN single point of the defect in the perfect supercell, with a search for lower electronic states, in our DFT code (256 atoms): 68 s on one H100.", "r²SCAN single point of the host alone in the perfect supercell, with a search for lower electronic states, in our DFT code (256 atoms): 64 s on one H100.", "RPBE single point of the defect in the perfect supercell, with a search for lower electronic states, in our DFT code (256 atoms): 40 s on one H100.", "RPBE single point of the host alone in the perfect supercell, with a search for lower electronic states, in our DFT code (256 atoms): 40 s on one H100."]}